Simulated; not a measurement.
{"formula": "Li6VAt8", "space_group": "Fm-3m", "property": "orbital make-up of the electronic states", "method": {"name": "r²SCAN+rVV10, with Löwdin's projections of the states", "program": "our DFT code", "known_error": "In our tests on 61 crystals, our DFT code and VASP agreed within 0.05 eV on a centre and 1 point on a share nine times in ten, but another choice of orbitals often changes a share by 10 to 60% of itself, and typically moves a centre by 0.1 eV, or by 0.3 for an early metal's d and 0.7 for a metal's p."}, "notes": ["Our DFT code projects the states on free atoms' orbitals, made orthogonal by Löwdin's method, and our own script averages over energy, so counts and shares are approximate.", "A shell's centre is the mean energy of the middle 80% of its filled states, over all its element's atoms, and its marks are the means around their 10% and 90% points. Its count includes its share of the bonds, so a formally empty shell has one too.", "Energies are from the valence-band top, and states are counted down to −17 eV. A shell may have gaps between its marks, so its centre is a mean and needn't be a level. Weight in a distant band can pull a mark far out, and the centre too.", "The shares of the highest filled and the lowest empty state are means over any states that are degenerate with them. Those within 0.3 eV can differ, since a flatter band nearby can outweigh that state.", "The rest of the states lies in shells that aren't named, such as most elements' outer s, or in no orbital, as between the atoms. Most metals' empty p shells aren't projected on, so their neighbours' counts and shares take in part of that weight.", "These states are calculated without spin–orbit coupling, which would split At 6p.", "The remaining notes are on the crystal's structure and ground state.", "Nearly all the compounds of At from which the hull is built are copies of like elements' compounds, so a missing competing phase is likelier than usual.", "Spin–orbit coupling, left out unless a result names it, is strong in At. In our r²SCAN tests it raised four astatides' formation energies by 0.2 eV per At atom, lowered KAtF₄'s by as much, and narrowed the astatides' gaps by up to 0.9 eV.", "Without a U, the gap in r²SCAN+rVV10 of a compound with moments on an open d shell can be several times too narrow.", "With spin–orbit coupling a gap in r²SCAN+rVV10 is usually too narrow, so it needn't be nearer the real one than the gap without.", "r²SCAN+rVV10 can choose the wrong magnetic order, or give one to a crystal that really has none."], "caution": "The crystal's structure or ground state is in some doubt; see the notes after the results.", "values": {"filled_shells": {"V 3d": {"electrons_per_atom": 3.8, "centre_eV": -0.51, "lower_mark_eV": -2.5, "upper_mark_eV": 0.0}, "At 6p": {"electrons_per_atom": 5.6, "centre_eV": -2.33, "lower_mark_eV": -3.7, "upper_mark_eV": -1.2}}, "shares_within_0.3_eV_of_the_valence_band_top_percent": {"V 3d": 86, "At 6p": 12, "the rest": 2}, "shares_within_0.3_eV_of_the_conduction_band_bottom_percent": {"V 3d": 76, "At 6p": 17, "the rest": 6}, "shares_of_the_highest_filled_state_percent": {"V 3d": 87, "At 6p": 13, "the rest": 1}, "shares_of_the_lowest_empty_state_percent": {"V 3d": 79, "At 6p": 13, "the rest": 8}}, "structure": {"cell": {"a": 12.245}, "sites": [["Li", "24d", 0, 0.25, 0.25], ["V", "4a", 0, 0, 0], ["At", "8c", 0.25, 0.25, 0.25], ["At", "24e", 0.2432, 0, 0]], "relaxed_in": "r²SCAN+rVV10", "starting_structure": "a guess, made by putting other elements into another crystal's structure, with its cell estimated from like compounds, by learned potentials and a fit to DFT's volumes"}, "ground_state": {"method": "r²SCAN+rVV10", "program": "our DFT code", "energy_above_hull_meV_per_atom": 5, "magnetic_order": "antiferromagnetic"}, "notes_on_the_results": {"notes": ["The remaining notes are on the crystal's structure and ground state.", "The spins lie 8.7 Å or more apart and hardly couple, so they would be paramagnetic at all but the lowest temperatures.", "The ground state's band edges weren't searched for again with spin–orbit coupling, so its gap with that may be too wide."]}, "run_times": {"this_property": ["Our DFT code, r²SCAN+rVV10 single point with density of states (30 atoms, 3×3×3 k-mesh, 245-point k-mesh for the density of states, spin-polarised): 3.8 min on 16 vCPUs (Intel Xeon)."]}}